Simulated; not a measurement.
{"material": "P6₃mc GaN(11-20) on R-3 MnTiO₃(01-12)", "family": "junctions of semiconductors and insulators", "design": {"substrate": "MnTiO3", "film": "GaN", "fit": 1}, "method": "One abrupt interface between two stoichiometric slabs in vacuum, at 0 K, with the film strained to the substrate. Indices are on the axes of each space group's standard setting. Each crystal was relaxed beforehand in r²SCAN+rVV10 in VASP. The learned potential PET-MAD ranked its faces and endings, and with D3 chose the arrangement, and but for magnetic metals and some other magnets set the film's thinning and inner displacements and each slab's far face, which DFT holds as they are. r²SCAN+rVV10 in our DFT code (PAW, 480 eV, dipole correction) relaxed up to 6 Å on each side of the interface, and the same atoms of each slab alone, for up to three pairs of endings. The values are those of the pair with the highest work of separation less the cost of its two cuts, which is the potential's less what the bare slabs gain in DFT. Band edges are those of the unstrained bulk crystals in HSE06, plus any spin–orbit shift from r²SCAN in VASP, lined up by the atoms' potentials in each slab's middle, and followed to the interface along any field there.", "check_against_measurements": {"summary": "The valence offsets were compared with published measurements on 103 pairs, whatever face was measured, and the conduction offsets on 40, many of them derived from measured gaps. They were 0.91 and 0.93 eV off (root mean square). Half of the valence offsets were within 0.38 eV, but 19 missed by over 1 eV, and the worst by 3.9 eV. Sorted afterwards, those with a face that is said to be made neutral by a partly filled plane, or with a warning of a field, did no better than predicting no change, and those with a gap of over 6 eV were about 1.2 eV off. The work and the dipole are unchecked. About a fifth of the library was added after this comparison: most of its magnets, ordered alloys and semimetals, every crystal of over 24 atoms, and those with Pr, Nd or a noble gas.", "properties": {"valence offset": {"bar": "missed, with a mean error in a change of 0.92 eV, against a bar of 0.35 and 1.76 for predicting no change", "least_change_taken_as_resolved": "0.95 eV"}, "conduction offset": {"bar": "missed, with a mean error in a change of 0.70 eV, against a bar of 0.35 and 1.42 for predicting no change", "least_change_taken_as_resolved": "0.95 eV"}}}, "known_limit": "Our DFT code often warns that a k-mesh, which is shifted off Γ, lacks the crystal's symmetry. For 107 bulk crystals with that warning, the HSE06 gaps were within 0.1 eV of VASP's. Its effect on the slabs is untested.", "warnings": ["HSE06 can miss a magnet's gap by over 1 eV. It makes those of iron(III)'s and chromium(III)'s oxides too wide, and those of manganese(II)'s compounds too narrow.", "Nothing tests how far the two crystals would react in time, or whether this interface could be grown. Other faces, endings or oxygen contents can give very different values."], "substrate": {"formula": "MnTiO3", "space_group": "R-3", "lattice_lengths_A": [5.113, 5.113, 14.144], "face": "(01-12)", "cells_in_the_ending": 1, "outer_planes_before_relaxing": "O₂, MnTi at 0.4 Å, O₂ at 1.2 Å, MnTiO at 2.1 Å", "on_the_relaxed_bare_face": "each element's outermost atom lies at a depth of 0.0 Å for O, 0.4 Å for Mn and 0.6 Å for Ti", "space_group_note": "The group is that without the spins. The cell was relaxed in a magnetic order of lower symmetry.", "hse06_gap_eV": 3.36, "r2scan_rvv10_gap_without_spin_orbit_coupling_eV": 1.86, "spin_orbit_coupling_included": false, "bare_ionisation_energy_eV": 6.0, "bare_electron_affinity_eV": 2.64}, "film": {"formula": "GaN", "space_group": "P6_3mc", "lattice_lengths_A": [3.182, 3.182, 5.183], "face": "(11-20)", "cells_in_the_ending": 1, "outer_planes_before_relaxing": "Ga₂N₂, Ga₂N₂ at 1.6 Å", "on_the_relaxed_bare_face": "each element's outermost atom lies at a depth of 0.0 Å for N and 0.2 Å for Ga", "note": "The lattice lengths are the unstrained crystal's, and the bare levels the strained film's.", "hse06_gap_eV": 3.2, "r2scan_rvv10_gap_without_spin_orbit_coupling_eV": 2.32, "spin_orbit_coupling_included": true, "bare_ionisation_energy_eV": 6.62, "bare_electron_affinity_eV": 3.42}, "fit": "1 cell of GaN(11-20) on 1 of MnTiO₃(01-12), with [0001] along [2-1-10], in 28.4 Å² and 98 atoms; the film is strained by +0.9% and −1.4% in the plane and +0.1% along its normal", "values": {"valence_offset_eV": -0.17, "conduction_offset_eV": -0.33, "work_of_separation_J_per_m2": 2.56, "shortest_distance_across_A": 1.89, "interface_dipole_eV": 0.45, "alignment": "staggered (type II), with the lower conduction edge in GaN and the higher valence edge in MnTiO₃"}, "standard_errors": {}, "definitions": {"valence_offset_eV": "The film's valence edge less the substrate's.", "conduction_offset_eV": "The film's conduction edge less the substrate's.", "work_of_separation_J_per_m2": "The energy to part the interface into two relaxed slabs, with the film still strained.", "shortest_distance_across_A": "The shortest distance between an atom of the substrate and one of the film.", "interface_dipole_eV": "How far joining raises the film's levels against the substrate's, from where a common vacuum level puts them."}, "search": ["the learned potential PET-MAD, with D3's dispersion, relaxed 32 placings, and has a work of separation of 2.53 J/m² for this one", "MnTiO₃ ends, before relaxing and in one cell of its face, in O₂, MnTi at 0.4 Å, O₂ at 1.2 Å, MnTiO at 2.1 Å", "GaN ends, before relaxing and in one cell of its face, in Ga₂N₂, Ga₂N₂ at 1.6 Å", "the potential has no spin, and was given Mg in place of Mn"], "other_endings": [], "bonding": "shortest distance across 1.89 Å (Ga–O, the film's atom first); contacts within 1.17 times their covalent radii and 0.7 Å of both atoms' shortest: Ga–O 7.0 per nm² at 1.89–1.93 Å, N–Ti 3.5 per nm² at 2.03 Å, N–Mn 3.5 per nm² at 2.06 Å", "magnetism": ["bulk MnTiO₃ is antiferromagnetic, with 4.4 µB on Mn, which came lowest from 8 collinear starts in VASP's r²SCAN before it was relaxed, though another nearly ties with it; longer and non-collinear orders weren't tried, and the real crystal's may differ", "in our DFT code's spheres, which differ from VASP's, its magnetic atoms nearest the interface have 4.0 µB on Mn, against 3.9 µB on Mn at the bare face; inside the slab they have 4.0 µB on Mn", "MnTiO₃'s cells are counted as magnetic ones, and its slab's moments needn't cancel", "with spins started as in the bulk, the joined cell has 0.0 µB, and its parts 0.0"], "moments_of_the_structures_atoms_bohr_magnetons": [0.01, -0.01, -3.88, -0.08, 0.01, 0.01, -0.02, 3.96, 0.0, -0.02, -0.0, 0.0, -3.93, -0.02, 0.0, -0.0, 0.01, 4.03, -0.0, 0.0, -0.0, 0.0, -4.04, -0.02, 0.0, -0.0, 0.01, 4.04, -0.0, 0.0, -0.0, 0.0, -4.03, -0.01, 0.0, -0.0, 0.01, 4.01, -0.0, 0.0, -0.0, 0.01, -3.98, -0.01, 0.01, -0.01, 0.02, 3.95, 0.02, 0.01, 0.0, 0.0, 0.0, 0.0, 0.0, 0.0, -0.0, -0.0, 0.0, 0.0, -0.0, -0.0, 0.0, 0.0, -0.0, -0.0, 0.0, 0.0, -0.0, -0.0, 0.0, 0.0, 0.0, -0.0, 0.0, 0.0, -0.0, -0.0, -0.0, -0.0, 0.0, 0.0, 0.0, 0.0, 0.0, -0.0, -0.0, 0.0, 0.0, 0.0, -0.0, 0.0, 0.0, 0.0, 0.0, 0.0, 0.02, -0.0], "structure": {"cell_A": [[5.113, 0.0, 0.0], [0.0, 5.563, 0.0], [0.0, 0.0, 50.4]], "symbols": "O O Mn Ti O O Ti Mn O O O O Mn Ti O O Ti Mn O O O O Mn Ti O O Ti Mn O O O O Mn Ti O O Ti Mn O O O O Mn Ti O O Ti Mn O O Ga Ga N N Ga Ga N N Ga Ga N N Ga Ga N N Ga Ga N N Ga Ga N N Ga Ga N N Ga Ga N N Ga Ga N N Ga Ga N N Ga Ga N N Ga Ga N N", "substrate_atoms": 50, "positions_from_the_learned_potential_A": [[4.37, 4.11, 7.2], [3.49, 1.23, 7.29], [2.69, 3.13, 7.6], [4.89, 0.19, 7.7], [1.07, 1.78, 8.15], [1.59, 4.75, 8.28], [2.42, 0.68, 9.0], [0.05, 3.32, 9.02], [4.23, 5.51, 9.41], [3.27, 2.63, 9.49], [1.83, 0.79, 10.76], [0.87, 3.55, 10.88], [5.11, 5.55, 11.22], [2.56, 2.76, 11.18], [3.56, 4.17, 11.87], [4.11, 1.63, 11.99], [0.0, 3.06, 12.7], [2.56, 0.21, 12.74], [1.68, 2.26, 12.99], [0.68, 4.98, 13.16], [4.43, 3.17, 14.45], [3.43, 0.33, 14.63], [2.56, 2.38, 14.87], [0.0, 5.09, 14.91], [1.0, 0.96, 15.63], [1.56, 3.98, 15.74], [2.56, 5.41, 16.45], [0.0, 2.56, 16.49], [4.24, 4.61, 16.74], [3.24, 1.76, 16.91], [1.88, 5.52, 18.21], [0.88, 2.68, 18.38], [0.0, 4.72, 18.62], [2.56, 1.88, 18.67], [3.56, 3.32, 19.34], [4.12, 0.75, 19.46], [5.11, 2.18, 20.16], [2.56, 4.94, 20.15], [1.68, 1.38, 20.46], [0.72, 4.14, 20.53], [4.41, 2.33, 21.9], [3.45, 5.05, 21.98], [2.53, 1.54, 22.28], [0.05, 4.3, 22.27], [1.0, 0.16, 23.0], [1.58, 3.18, 23.07], [2.62, 4.63, 23.83], [5.05, 1.69, 23.76], [4.39, 3.98, 24.12], [3.07, 0.95, 24.18], [3.02, 4.96, 42.98], [0.47, 0.86, 42.97], [4.83, 4.75, 43.2], [2.27, 1.07, 43.2], [2.91, 2.0, 41.65], [0.35, 3.82, 41.65], [4.84, 1.99, 41.61], [2.29, 3.83, 41.61], [2.91, 4.77, 40.0], [0.35, 1.05, 40.0], [4.85, 4.76, 40.02], [2.3, 1.06, 40.03], [2.9, 1.99, 38.43], [0.35, 3.84, 38.43], [4.85, 1.99, 38.43], [2.29, 3.83, 38.43], [2.9, 4.77, 36.84], [0.35, 1.06, 36.84], [4.85, 4.77, 36.84], [2.29, 1.05, 36.84], [2.9, 1.99, 35.24], [0.35, 3.84, 35.24], [4.85, 1.99, 35.24], [2.29, 3.83, 35.24], [2.9, 4.77, 33.65], [0.35, 1.06, 33.65], [4.85, 4.77, 33.65], [2.29, 1.05, 33.65], [2.9, 1.99, 32.06], [0.35, 3.84, 32.06], [4.85, 1.99, 32.06], [2.29, 3.83, 32.06], [2.9, 4.77, 30.47], [0.35, 1.05, 30.48], [4.85, 4.77, 30.47], [2.29, 1.05, 30.47], [2.91, 1.99, 28.89], [0.34, 3.83, 28.89], [4.85, 1.99, 28.91], [2.29, 3.84, 28.87], [2.89, 4.79, 27.27], [0.37, 1.05, 27.31], [4.83, 4.78, 27.3], [2.3, 1.06, 27.3], [2.98, 2.01, 25.76], [0.31, 3.77, 25.79], [4.91, 1.99, 25.81], [2.23, 3.88, 25.66]], "relaxed_positions_A": [[4.37, 4.11, 7.2], [3.49, 1.23, 7.29], [2.69, 3.13, 7.6], [4.89, 0.19, 7.7], [1.07, 1.78, 8.15], [1.59, 4.75, 8.28], [2.42, 0.68, 9.0], [0.05, 3.32, 9.02], [4.23, 5.51, 9.41], [3.27, 2.63, 9.49], [1.83, 0.79, 10.76], [0.87, 3.55, 10.88], [5.11, 5.55, 11.22], [2.56, 2.76, 11.18], [3.56, 4.17, 11.87], [4.11, 1.63, 11.99], [0.0, 3.06, 12.7], [2.56, 0.21, 12.74], [1.68, 2.26, 12.99], [0.68, 4.98, 13.16], [4.43, 3.17, 14.45], [3.43, 0.33, 14.63], [2.56, 2.38, 14.87], [0.0, 5.09, 14.91], [1.0, 0.96, 15.63], [1.56, 3.98, 15.74], [2.56, 5.41, 16.45], [0.0, 2.56, 16.49], [4.24, 4.61, 16.74], [3.24, 1.76, 16.91], [1.88, 5.52, 18.21], [0.88, 2.68, 18.38], [0.0, 4.72, 18.62], [2.56, 1.88, 18.67], [3.56, 3.3, 19.38], [4.12, 0.77, 19.48], [5.12, 2.19, 20.18], [2.58, 4.91, 20.23], [1.68, 1.39, 20.46], [0.71, 4.11, 20.59], [4.46, 2.32, 21.96], [3.49, 5.02, 22.07], [2.54, 1.58, 22.31], [0.07, 4.24, 22.35], [1.05, 0.12, 23.0], [1.61, 3.2, 23.15], [2.63, 4.65, 23.91], [5.1, 1.58, 23.9], [4.42, 4.07, 24.23], [2.98, 0.94, 24.33], [3.02, 4.97, 43.05], [0.46, 0.87, 43.05], [4.82, 4.75, 43.28], [2.27, 1.08, 43.28], [2.9, 2.01, 41.73], [0.34, 3.82, 41.73], [4.84, 1.99, 41.69], [2.28, 3.84, 41.69], [2.9, 4.78, 40.07], [0.35, 1.06, 40.07], [4.85, 4.77, 40.1], [2.29, 1.07, 40.1], [2.9, 1.99, 38.51], [0.34, 3.85, 38.51], [4.84, 2.0, 38.51], [2.28, 3.84, 38.51], [2.9, 4.78, 36.91], [0.34, 1.06, 36.91], [4.84, 4.78, 36.91], [2.28, 1.06, 36.91], [2.9, 1.99, 35.32], [0.34, 3.85, 35.32], [4.84, 2.0, 35.32], [2.28, 3.84, 35.32], [2.9, 4.78, 33.73], [0.34, 1.06, 33.73], [4.84, 4.78, 33.73], [2.28, 1.06, 33.73], [2.9, 1.99, 32.14], [0.34, 3.85, 32.13], [4.84, 2.0, 32.13], [2.28, 3.84, 32.14], [2.9, 4.78, 30.54], [0.34, 1.06, 30.56], [4.84, 4.78, 30.54], [2.28, 1.06, 30.55], [2.9, 2.0, 28.97], [0.34, 3.84, 28.96], [4.84, 2.0, 28.99], [2.28, 3.85, 28.94], [2.88, 4.8, 27.35], [0.35, 1.06, 27.4], [4.82, 4.79, 27.38], [2.28, 1.07, 27.39], [2.95, 2.04, 25.87], [0.3, 3.8, 25.86], [4.87, 2.01, 25.9], [2.22, 3.89, 25.75]], "largest_force_eV_per_A": 0.036}, "run_times": ["structure search with the learned potential PET-MAD and D3 (98 atoms): 256 s on 16 vCPUs (AMD EPYC).", "r²SCAN+rVV10 potentials and edges of a bulk crystal in our DFT code, 2 runs (4 to 10 atoms): 6 to 14 s each on 16 vCPUs (AMD EPYC, Intel Xeon).", "HSE06 band edges of a bulk crystal in our DFT code, 2 runs (4 to 10 atoms): 9 to 20 s each on 16 vCPUs (AMD EPYC, Intel Xeon).", "r²SCAN+rVV10 relaxation of a slab in our DFT code, 3 runs (48 to 98 atoms): 61 to 560 s each on 16 vCPUs (AMD EPYC).", "r²SCAN+rVV10 single point of a slab in our DFT code, 3 runs (48 to 98 atoms): 15 to 294 s each on 16 vCPUs (AMD EPYC, Intel Xeon)."]}